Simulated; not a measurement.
{"formula": "RbBa3SbO6", "space_group": "R-3c", "property": "orbital make-up of the electronic states", "method": {"name": "r²SCAN, with Löwdin's projections of the states", "program": "our DFT code", "known_error": "In our tests on 61 crystals, our DFT code and VASP agreed within 0.05 eV on a centre and 1 point on a share nine times in ten, but another choice of orbitals often changes a share by 10 to 60% of itself, and typically moves a centre by 0.1 eV, or by 0.3 for an early metal's d and 0.7 for a metal's p."}, "notes": ["Our DFT code projects the states on free atoms' orbitals, made orthogonal by Löwdin's method, and our own script averages over energy, so counts and shares are approximate.", "A shell's centre is the mean energy of the middle 80% of its filled states, over all its element's atoms, and its marks are the means around their 10% and 90% points. Its count includes its share of the bonds, so a formally empty shell has one too.", "What a shell has below the lowest energy that is counted, as in the 2s bands of N, O and F, is left out, so its count can be short.", "Energies are from the valence-band top, and states are counted down to −12 eV, or −17 for Rb 4p, Ba 5p and Sb 5s. A shell may have gaps between its marks, so its centre is a mean and needn't be a level. Weight in a distant band can pull a mark far out, and the centre too.", "The shares of the highest filled and the lowest empty state are means over any states that are degenerate with them. Those within 0.3 eV can differ, since a flatter band nearby can outweigh that state.", "The empty d shell of Ba is projected on for the shares, and not for the counts.", "The d shell of Ba is wide enough to take in part of the neighbours' states, so its weight in the filled states can be too high.", "These states are calculated without spin–orbit coupling, which would split Ba 5p, Rb 4p and Sb 5p.", "The remaining notes are on the crystal's structure and ground state.", "The gap in r²SCAN is typically 20 to 30% too narrow, by our tests."], "caution": "Some of these results are doubtful; see the notes after them.", "structure": {"cell": {"a": 10.171, "c": 13.217}, "sites": [["Rb", "6a", 0, 0, 0.25], ["Ba", "18e", 0.3572, 0, 0.25], ["Sb", "6b", 0, 0, 0], ["O", "36f", 0.0197, 0.1745, 0.4134]], "relaxed_in": "r²SCAN", "starting_structure": "a guess, made by putting other elements into another crystal's structure, and relaxing or resizing it with learned potentials"}, "values": {"filled_shells": {"Rb 4p": {"electrons_per_atom": 5.9, "centre_eV": -9.44, "lower_mark_eV": -9.8, "upper_mark_eV": -9.0}, "Ba 5p": {"electrons_per_atom": 5.9, "centre_eV": -10.8, "lower_mark_eV": -11.1, "upper_mark_eV": -10.1}, "Sb 5s": {"electrons_per_atom": 0.8, "centre_eV": -6.85, "lower_mark_eV": -7.1, "upper_mark_eV": -6.8}, "Sb 5p": {"electrons_per_atom": 1.1, "centre_eV": -3.42, "lower_mark_eV": -4.0, "upper_mark_eV": -3.2}, "O 2p": {"electrons_per_atom": 5.3, "centre_eV": -1.22, "lower_mark_eV": -4.0, "upper_mark_eV": -0.2}}, "shares_within_0.3_eV_of_the_valence_band_top_percent": {"O 2p": 93, "Ba 5d": 3, "the rest": 4}, "shares_within_0.3_eV_of_the_conduction_band_bottom_percent": {"Ba 5d": 18, "Sb 5s": 12, "O 2p": 11, "the rest": 59}, "shares_of_the_highest_filled_state_percent": {"O 2p": 96, "Ba 5d": 1, "the rest": 3}, "shares_of_the_lowest_empty_state_percent": {"Ba 5d": 16, "Sb 5s": 12, "O 2p": 8, "the rest": 64}}, "ground_state": {"method": "r²SCAN", "program": "our DFT code", "energy_above_hull_meV_per_atom": 0, "magnetic_order": "none"}, "notes_on_the_results": {"notes": ["The highest energy at which Rb 4p holds most of the states is −9.14 eV, and the next band begins 2.10 eV above that. The highest energy at which Ba 5p holds most of the states is −10.44 eV, and the next band begins 0.85 eV above that.", "The rest of the states lies in shells that aren't named, such as most elements' outer s, or in no orbital, as between the atoms. At the conduction-band bottom it is so large that the named shells are a poor description. Most metals' empty p shells aren't projected on, so their neighbours' counts and shares take in part of that weight."]}, "run_times": {"this_property": ["Our DFT code, r²SCAN single point with density of states, 2 runs (22 atoms, 4×4×4 k-mesh, 8×8×8 k-mesh for the density of states): 25 s each on 16 vCPUs (AMD EPYC).", "Of these, the runs added for the analysis of the shells (methods run: r²SCAN) used 6.7 vCPU-minutes.", "Of these, the runs added for the analysis of the band edges (methods run: r²SCAN) used 6.7 vCPU-minutes.", "A calculation may also rest on runs that weren't added for it."]}}